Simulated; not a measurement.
{"subject": "Segregation of H to the Σ7 (111) twist boundary of Cu (fcc)", "series": ["Guests at the Σ7 (111) twist boundary of Cu (fcc), in which the guest changes", "H at the grain boundaries of Cu (fcc), in which the boundary changes", "H at the Σ7 (111) twist boundary of fcc metals, in which the host changes"], "method": "Plane-wave PAW r²SCAN, at a cutoff of 510 eV, with no spin–orbit coupling, zero-point energy or entropy. The periodic cell has 273 sites and one guest for every 1.16 nm² of the boundary, 11.6 Å from its images. Its size is fixed, and its second boundary, whose atoms are held, is 14.6 Å away. The learned potential PET-MAD proposed forms at the boundary from 104 starts. r²SCAN relaxed 13 of those forms, mostly the likeliest to be lowest. The perfect crystal, in a cell of 108 sites, was searched likewise. The starts had the guest both on sites and in holes, and an atom that it replaces goes to the perfect crystal. The boundary has more symmetry than the whole cell, so some of the forms that were relaxed may be near copies. Only the lowest of any that match is listed. A guest beside a vacancy wasn't tried, and a large one may lie lower there. Relaxations ran to 0.015 eV/Å, looser than the program's default, on 4 k-points with a Gaussian smearing of 0.25 eV. Each energy is a single point on 20 k-points, at a smearing of 0.15 eV, with a search for lower electronic states, extrapolated to no smearing. In those the program solves a few k-points and interpolates to the rest, which isn't its default, and the search's trials take a coarser mesh. The other cells' meshes are about as dense. The other methods are such single points on r²SCAN's lowest structures, scaled to their own volume of Cu: PBEsol (480 eV, lengths × 0.9964) and RPBE (480 eV, lengths × 1.0269). Neighbours are an element's atoms up to 1.25 times as far as its nearest. A segregation energy is a form's energy less that of the guest's lowest form in the perfect crystal, so a negative one means that the boundary binds it. Whether the guest would dissolve or precipitate isn't tested.", "known_errors": "In our tests on 14 cases in metals, twice the area moved the lowest segregation energy by 0.04 eV on average (6% of the mean size, and at most 0.20 eV), and the change in the work of separation by 0.05 eV on average (5% of the mean size, and at most 0.39 eV). Harder searches on other potentials found a form over 0.05 eV lower, in the bulk or at the boundary, in none of 40 random cases, and on the faces in 1 of 40.", "lab_check": "This sort missed its lab check, of segregation energies in metals. Differences between guests' enthalpies in one metal were off by 0.43 eV, or 139% of their measured size. The median of three of our higher-energy boundaries stood for a polycrystal. Ours is the lowest site's energy at 0 K, while a measurement is made hot, and averages over many sites.", "clean_boundary": {"method": "r²SCAN", "crystal": "fcc", "sigma": 7, "disorientation_deg": 38.21, "energy_J_m2": 0.41, "excess_volume_A": 0.11, "work_of_separation_J_m2": 2.73, "roomiest_hole_radius_A": 1.83, "roomiest_hole_radius_in_the_bulk_A": 1.79, "repeat_in_coincidence_cells": 1, "found_by": "A search of 3,445 trials on interatomic potentials, ranked by the learned PET-MAD, varied the grains' slide, the boundary's number of atoms and its repeat, at the crystal's composition. r²SCAN relaxed the lowest candidates, and this is the lowest of those that ended soundly, or the simplest that ties with it. Another form lies within 3% of its energy."}, "in_the_perfect_crystal": [{"form": "interstitial", "r²SCAN": {"nearest_site_of_the_clean_cell_A": 1.79, "guest_to_neighbours_A": {"Cu": [1.83, 1.83, 1.83, 1.83, 1.83, 1.83]}, "guest_Voronoi_volume_A3": 6.1, "largest_move_of_the_host_A": 0.04, "guest_Bader_charge_e": -0.28}}, {"form": "interstitial", "r²SCAN": {"nearest_site_of_the_clean_cell_A": 1.55, "guest_to_neighbours_A": {"Cu": [1.64, 1.64, 1.64, 1.64]}, "guest_Voronoi_volume_A3": 7.0, "largest_move_of_the_host_A": 0.09, "guest_Bader_charge_e": -0.3, "above_the_lowest_eV": 0.21}}], "at_the_boundary": [{"form": "interstitial, on the plane", "r²SCAN": {"nearest_site_of_the_clean_cell_A": 1.82, "guest_to_neighbours_A": {"Cu": [1.85, 1.86, 1.87, 1.87, 1.91, 1.91]}, "guest_Voronoi_volume_A3": 6.9, "largest_move_of_the_host_A": 0.06, "guest_Bader_charge_e": -0.28, "segregation_energy_eV": -0.16}}, {"form": "interstitial, on the plane", "r²SCAN": {"nearest_site_of_the_clean_cell_A": 1.62, "guest_to_neighbours_A": {"Cu": [1.77, 1.77, 1.86, 1.86, 1.94, 2.08]}, "guest_Voronoi_volume_A3": 6.9, "largest_move_of_the_host_A": 0.16, "guest_Bader_charge_e": -0.27, "segregation_energy_eV": -0.11}}, {"form": "interstitial, on the plane", "r²SCAN": {"nearest_site_of_the_clean_cell_A": 1.64, "guest_to_neighbours_A": {"Cu": [1.76, 1.76, 1.83, 1.87, 1.91, 2.19]}, "guest_Voronoi_volume_A3": 6.9, "largest_move_of_the_host_A": 0.14, "guest_Bader_charge_e": -0.27, "segregation_energy_eV": -0.11}}, {"form": "interstitial, on the plane", "r²SCAN": {"nearest_site_of_the_clean_cell_A": 1.7, "guest_to_neighbours_A": {"Cu": [1.78, 1.79, 1.8, 1.81, 1.82]}, "guest_Voronoi_volume_A3": 6.8, "largest_move_of_the_host_A": 0.11, "guest_Bader_charge_e": -0.27, "segregation_energy_eV": -0.08}}], "lowest_form": {"segregation_energy_eV": {"r²SCAN": -0.16, "PBEsol": -0.16, "RPBE": -0.11}, "agreement": "The methods agree on the sign. In r²SCAN, PBEsol and RPBE the boundary binds the guest. They span 0.05 eV, or 31% of the largest."}, "cohesion": {"method": "The cell is parted at the weakest cut that was found for the clean boundary (others may be as weak) by 13 Å of vacuum, with a dipole correction, and relaxed. The change in the work of separation is the guest's energy on the faces less that in its lowest form at the boundary (Rice and Wang's measure), so a positive one strengthens it and a negative one embrittles it. This is ideal brittle parting, with no plasticity, and it matters only as far as the guest gathers there. r²SCAN relaxed 2 of the potential's forms on the faces.", "lab_check": "This sort passed its lab check, of the sign of a guest's effect on cohesion in metals. Most of those measurements are loose, and the size of the change is unchecked.", "with_the_guest_in_its_lowest_form_on_or_just_under_either_face": {"form": "added, 1.0 Å beyond the outermost plane of a face", "r²SCAN": {"guest_to_neighbours_A": {"Cu": [1.73, 1.73, 1.73]}, "largest_move_of_the_host_A": 0.04, "guest_Bader_charge_e": -0.31, "change_in_work_function_eV": -0.01, "segregation_energy_eV": -0.76}, "change_in_work_of_separation_eV_per_guest": {"r²SCAN": -0.61, "PBEsol": -0.52, "RPBE": -0.53}, "at_this_coverage": {"r²SCAN": {"J_m2": -0.08, "percent_of_the_clean_work": -3.1}}, "agreement": "The methods agree on the sign. In r²SCAN, PBEsol and RPBE it lowers the work of separation of the boundary. They span 0.09 eV, or 15% of the largest."}, "with_the_guest_left_where_that_cut_finds_it": "the same form"}, "structure": {"about": "The lowest form at the boundary, relaxed in r²SCAN, in Å, from the guest outwards. The boundary is normal to z.", "cell": [[10.034, 5.793, 0.0], [-10.034, 5.793, 0.0], [0.919, 1.847, 27.057]], "atoms": "H 0.00 0.00 0.00; Cu -1.02 1.03 -1.14; Cu 1.42 -0.30 1.16; Cu -1.05 -1.04 1.14; Cu 1.45 0.29 -1.15; Cu -0.44 -1.48 -1.12; Cu -0.46 1.47 1.13; Cu 0.92 2.74 -1.07; Cu 0.90 -2.74 1.08; Cu -2.88 -0.62 -1.07; Cu 1.92 2.24 1.08; Cu -2.90 0.61 1.08; Cu 1.94 -2.25 -1.07; Cu 0.46 1.34 -3.17; Cu 0.44 -1.34 3.18; Cu -1.44 -0.34 -3.17; Cu 0.96 -1.15 -3.17; Cu 0.94 1.15 3.18; Cu -1.46 0.33 3.17; Cu 3.32 -1.90 1.05; Cu 3.34 1.89 -1.04; Cu -1.41 3.57 -1.07; Cu -3.35 1.89 -1.04; Cu -1.43 -3.58 1.08; Cu 3.81 0.61 1.07; Cu -3.37 -1.90 1.05; Cu 3.84 -0.62 -1.06; Cu -0.03 3.90 1.05; Cu -0.01 -3.90 -1.04; Cu -2.44 -3.08 -1.06; Cu -2.46 3.07 1.07; Cu -1.93 2.17 -3.14; Cu 2.86 -0.51 3.16; Cu 2.88 0.51 -3.14; Cu -1.95 -2.17 3.15; Cu -0.97 -2.82 -3.14; Cu -0.99 2.82 3.15; Cu 2.36 -2.97 3.15; Cu 2.38 2.97 -3.14; Cu -0.01 3.82 -3.15; Cu -0.03 -3.82 3.16; Cu -3.81 0.51 -3.15; Cu 3.32 1.97 3.16; Cu -3.84 -0.51 3.15; Cu 3.34 -1.97 -3.15; Cu 1.40 3.63 3.15; Cu 1.42 -3.63 -3.14; Cu -3.35 -1.97 -3.15; Cu -3.37 1.97 3.16; Cu -0.01 -0.04 -5.22; Cu -0.03 0.05 5.23; Cu 0.49 5.18 -1.06; Cu 0.46 -5.19 1.07; Cu 4.23 3.08 1.07; Cu 4.25 -3.08 -1.07; Cu -4.76 -2.24 -1.07; Cu -4.78 2.22 1.08; Cu -5.26 0.29 -1.13; Cu -5.30 -0.30 1.14; Cu -0.49 2.44 -5.22; Cu 1.91 1.61 -5.22; Cu 1.89 -1.60 5.23; Cu -2.39 0.79 -5.21; Cu -0.51 -2.44 5.23; Cu 2.39 -0.87 -5.22; Cu 2.37 0.88 5.23; Cu -2.41 -0.78 5.22; Cu -1.92 -1.70 -5.21; Cu 0.47 -2.53 -5.21; Cu 0.45 2.54 5.22; Cu -1.94 1.71 5.22; Cu 5.66 -1.02 1.12; Cu 5.68 1.00 -1.12; Cu 4.75 -2.17 3.15; Cu 4.77 2.17 -3.14; Cu -4.32 2.98 -3.14; Cu 5.23 0.33 3.17; Cu -4.34 -2.98 3.15; Cu 5.25 -0.34 -3.16; Cu -0.47 -5.29 -3.14; Cu -0.49 5.29 3.15; Cu 6.24 1.46 1.13; Cu 6.26 -1.46 -1.11; Cu -5.73 -1.14 -3.16; Cu -5.75 1.14 3.17; Cu 1.41 -4.08 5.22; Cu 1.43 4.09 -5.21; Cu -2.88 3.27 -5.21; Cu 4.28 -0.78 5.22; Cu 4.30 0.79 -5.21; Cu -2.90 -3.26 5.22; Cu -4.30 -0.87 -5.21; Cu 2.86 -3.35 -5.21; Cu 2.83 3.36 5.23; Cu -1.44 -4.18 -5.21; Cu -4.32 0.88 5.23; Cu -1.46 4.19 5.22; Cu -6.23 1.34 -3.16; Cu -6.26 -1.34 3.17; Cu 3.79 -3.26 5.22; Cu -0.96 4.93 -5.21; Cu -4.78 1.61 -5.21; Cu 4.75 1.71 5.22; Cu 4.77 -1.70 -5.21; Cu -4.81 -1.60 5.22; Cu -3.83 -3.35 -5.21; Cu 0.95 -5.01 -5.21; Cu 0.93 5.02 5.22; Cu -3.85 3.36 5.23; Cu -7.11 -1.46 -1.11; Cu -7.14 1.46 1.12; Cu -0.96 1.06 -7.28; Cu 1.43 0.23 -7.28; Cu -0.48 -1.42 -7.28; Cu 1.41 -0.23 7.29; Cu -0.98 -1.05 7.30; Cu -0.51 1.43 7.29; Cu 0.95 2.72 -7.28; Cu 0.93 -2.71 7.29; Cu -2.87 -0.59 -7.27; Cu -7.70 1.00 -1.12; Cu 1.91 -2.25 -7.28; Cu 1.88 2.26 7.29; Cu -2.90 0.61 7.29; Cu -7.73 -1.01 1.12; Cu 7.13 -1.34 3.17; Cu 7.15 1.34 -3.16; Cu 8.08 -0.30 1.14; Cu 8.12 0.29 -1.13; Cu -1.44 3.55 -7.28; Cu 3.32 -1.87 7.29; Cu 3.34 1.89 -7.28; Cu -3.35 1.89 -7.28; Cu -1.47 -3.53 7.29; Cu 3.82 -0.59 -7.27; Cu 3.79 0.61 7.29; Cu -3.37 -1.87 7.29; Cu -2.39 -3.08 -7.28; Cu 0.00 -3.91 -7.27; Cu -0.02 3.92 7.29; Cu -2.42 3.09 7.29; Cu 7.62 1.14 3.17; Cu 7.65 -1.14 -3.16; Cu 6.66 0.05 5.23; Cu 6.68 -0.04 -5.22; Cu -6.70 -0.04 -5.22; Cu -6.22 -2.53 -5.21; Cu -6.72 0.05 5.23; Cu -8.13 -0.34 -3.16; Cu -8.15 0.34 3.16; Cu -5.26 0.23 -7.28; Cu 4.30 -3.08 -7.27; Cu -4.78 -2.25 -7.28; Cu 4.27 3.09 7.29; Cu 2.39 -4.73 -7.27; Cu -5.28 -0.23 7.29; Cu 2.36 4.74 7.29; Cu -4.81 2.26 7.29; Cu 5.71 -1.05 7.29; Cu 5.73 1.06 -7.28; Cu -1.43 -0.31 -9.33; Cu 0.48 1.35 -9.34; Cu 0.95 -1.14 -9.34; Cu 0.93 1.15 9.35; Cu -1.47 0.34 9.34; Cu 0.46 -1.33 9.37; Cu 6.18 1.43 7.28; Cu 6.21 -1.42 -7.27; Cu -1.91 2.17 -9.34; Cu 2.86 0.51 -9.34; Cu 2.84 -0.49 9.36; Cu -0.95 -2.80 -9.34; Cu -1.93 -2.14 9.37; Cu -0.97 2.83 9.34; Cu 2.38 -2.97 9.34; Cu 0.00 3.83 -9.34; Cu 2.39 2.99 -9.34; Cu -0.04 -3.80 9.36; Cu -3.83 0.51 -9.34; Cu 3.34 -1.97 -9.34; Cu -3.35 -1.97 -9.34; Cu 1.43 -3.62 -9.34; Cu 3.30 1.99 9.36; Cu -3.85 -0.49 9.36; Cu -3.39 1.99 9.36; Cu 1.41 3.66 9.37; Cu -7.17 -1.42 -7.27; Cu -7.20 1.43 7.28; Cu 9.05 0.88 5.23; Cu 5.22 0.34 9.34; Cu 5.25 -0.31 -9.33; Cu 4.78 2.17 -9.34; Cu 4.76 -2.14 9.37; Cu -2.87 -4.45 -9.34; Cu -0.48 -5.28 -9.34; Cu -0.51 5.30 9.35; Cu -2.89 4.46 9.36; Cu 8.09 -0.23 7.29; Cu 8.12 0.24 -7.28; Cu -5.74 -1.14 -9.34; Cu -5.76 1.15 9.35; Cu -6.21 1.35 -9.34; Cu 5.72 2.83 9.34; Cu 5.74 -2.80 -9.34; Cu -6.23 -1.33 9.36; Cu -0.08 0.02 11.39; Cu 0.00 -0.02 -11.39; Cu -2.40 0.79 -11.39; Cu -1.93 1.78 11.37; Cu -1.90 -1.70 -11.39; Cu 0.50 2.50 11.39; Cu 1.91 1.62 -11.40; Cu 2.37 -0.87 -11.41; Cu -0.47 2.46 -11.41; Cu 0.48 -2.53 -11.41; Cu 1.93 -1.59 11.44; Cu 2.35 0.87 11.44; Cu -2.44 -0.73 11.43; Cu -0.50 -2.41 11.46; Cu -9.56 -0.59 -7.27; Cu -9.59 0.61 7.29; Cu 7.61 1.15 9.35; Cu 7.64 -1.14 -9.34; Cu 1.41 -4.01 11.37; Cu 4.29 0.79 -11.39; Cu -2.86 3.27 -11.41; Cu 4.25 -0.73 11.43; Cu -4.32 -0.87 -11.41; Cu -1.44 -4.18 -11.40; Cu 2.87 -3.33 -11.41; Cu -4.34 0.87 11.44; Cu -1.41 4.20 11.44; Cu 2.84 3.38 11.46; Cu -8.12 -0.31 -9.33; Cu -8.16 0.34 9.34; Cu 4.76 1.78 11.37; Cu -4.78 1.62 -11.40; Cu 4.79 -1.70 -11.39; Cu 0.94 -5.01 -11.39; Cu -3.82 -3.33 -11.41; Cu -4.76 -1.59 11.44; Cu 0.90 5.06 11.43; Cu -3.85 3.38 11.46; Cu 6.61 0.03 11.39; Cu -6.19 2.50 11.39; Cu 6.68 -0.02 -11.39; Cu -6.69 -0.02 -11.39; Cu -6.21 -2.53 -11.41; Cu -6.77 0.03 11.39; Cu -0.43 -1.36 -13.43; Cu -1.02 1.11 -13.43; Cu 1.41 0.26 -13.49; Cu 7.19 2.50 11.39; Cu -2.87 -0.65 -13.41; Cu 1.00 2.72 -13.48; Cu 1.91 -2.25 -13.51; Cu 3.82 -0.65 -13.41; Cu 3.32 1.87 -13.48; Cu -3.37 1.87 -13.48; Cu -2.35 -3.07 -13.48; Cu -1.43 3.55 -13.51; Cu -0.03 -3.92 -13.48; Cu -8.59 -1.70 -11.39; Cu 2.33 -4.69 -13.43; Cu -5.28 0.26 -13.49; Cu 4.34 -3.07 -13.48; Cu -4.78 -2.25 -13.51; Cu 9.06 -0.87 -11.41; Cu 9.04 0.87 11.44; Cu 5.67 1.11 -13.43; Cu -1.93 -5.53 -13.49; Cu 6.26 -1.36 -13.43; Cu -7.12 -1.36 -13.43; Cu -9.56 -0.65 -13.41"}, "run_times": ["relaxations with the learned potential PET-MAD, which propose the guest's sites, 4 runs (108 to 273 atoms): 102 to 1,348 s each on 16 vCPUs (AMD EPYC).", "r²SCAN relaxation, 4 runs (108 to 109 atoms): 88 to 108 s each on 8 vCPUs (AMD EPYC).", "r²SCAN single point, with a search for lower electronic states, in the DFT code, 2 runs (108 to 273 atoms): 36 to 154 s each on one H200.", "r²SCAN single point, with a search for lower electronic states, in the DFT code, 2 runs (109 atoms): 390 to 593 s each on 16 vCPUs (AMD EPYC, Intel Xeon).", "PBEsol stresses of the perfect crystal, for its lattice, in the DFT code (1 atoms): 4 s on 16 vCPUs (AMD EPYC).", "PBEsol single point, with a search for lower electronic states, in the DFT code, 2 runs (108 to 109 atoms): 22 s each on one H200.", "RPBE stresses of the perfect crystal, for its lattice, in the DFT code (1 atoms): 5 s on 16 vCPUs (AMD EPYC).", "RPBE single point, with a search for lower electronic states, in the DFT code (109 atoms): 28 s on one H200.", "RPBE single point, with a search for lower electronic states, in the DFT code, 5 runs (108 to 274 atoms): 30 to 81 s each on one H100.", "r²SCAN relaxation, 16 runs (273 to 274 atoms): 194 to 1,171 s each on 32 vCPUs (AMD EPYC, AMD EPYC 9755, Intel Xeon).", "r²SCAN single point, with a search for lower electronic states, in the DFT code, 7 runs (273 to 274 atoms): 1,612 to 2,823 s each on 32 vCPUs (AMD EPYC, Intel Xeon).", "PBEsol single point, with a search for lower electronic states, in the DFT code, 4 runs (273 to 274 atoms): 56 to 77 s each on one H100.", "r²SCAN relaxation (273 atoms): 21 s on one H200.", "r²SCAN relaxation, 3 runs (273 to 274 atoms): 21 to 30 s each on one H100.", "r²SCAN single point, with a search for lower electronic states, in the DFT code, 2 runs (274 atoms): 130 to 134 s each on one H100."]}